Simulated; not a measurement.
{"series": "Co at the Σ7 (321)[-111] symmetric tilt boundary of fcc metals", "what_changes": "the host", "about": "These values are gathered from the members' own records, and the series may have further members that aren't given here. A pair of members is compared in the methods that have both. The methods disagree on it if two put it in opposite orders, each by more than any stated margin, and it's otherwise too close to tell if one is within that margin. Signs are counted likewise. A percentage is null where the mean size is within the margin. Agreement between methods doesn't show that they're right.", "quantities": [{"quantity": "segregation energy, in eV: the guest's lowest form at the boundary less its lowest in the bulk, so negative where it's bound", "methods_and_checks": ["r²SCAN relaxations, from a learned potential's search, with the other methods as single points on those structures, scaled to their own lattices. They're at 0 K, with one guest in a small periodic cell. In our tests on 14 cases in metals, twice the area moved the lowest segregation energy by 0.04 eV on average (6% of the mean size, and at most 0.20 eV), and the change in the work of separation by 0.05 eV on average (5% of the mean size, and at most 0.39 eV). Harder searches on other potentials found a form over 0.05 eV lower, in the bulk or at the boundary, in none of 40 random cases, and on the faces in 1 of 40. This sort missed its lab check, of segregation energies in metals. Differences between guests' enthalpies in one metal were off by 0.43 eV, or 139% of their measured size. The median of three of our higher-energy boundaries stood for a polycrystal. Ours is the lowest site's energy at 0 K, while a measurement is made hot, and averages over many sites."], "members": [{"member": "Cu", "r²SCAN": -0.02, "PBEsol": 0.0, "RPBE": -0.01}, {"member": "Rh", "r²SCAN": -0.22, "PBEsol": -0.33, "RPBE": -0.23}, {"member": "Ir", "r²SCAN": -0.06, "RPBE": -0.05}], "agreement": {"margin": 0.05, "RPBE against r²SCAN": {"on_each_member's_sign": {"agree": 1, "disagree": 0, "too_close_to_tell": 2}, "on_each_pair's_order": {"agree": 2, "disagree": 0, "too_close_to_tell": 1}, "mean_difference": 0.00333, "mean_absolute_difference_as_percent_of_the_mean_size": 10.0, "mean_absolute_difference_in_changes_between_members_as_percent_of_their_mean_size": 10.0}, "PBEsol against r²SCAN": {"on_each_member's_sign": {"agree": 1, "disagree": 0, "too_close_to_tell": 1}, "on_each_pair's_order": {"agree": 1, "disagree": 0}, "mean_difference": -0.045, "mean_absolute_difference_as_percent_of_the_mean_size": 54.2, "mean_absolute_difference_in_changes_between_members_as_percent_of_their_mean_size": 65.0}}}, {"quantity": "change in the ideal work of separation, in eV for each guest, when the boundary is parted into two free faces, with the guest in its lowest form on or just under either face", "methods_and_checks": ["r²SCAN relaxations, from a learned potential's search, with the other methods as single points on those structures, scaled to their own lattices. They're at 0 K, with one guest in a small periodic cell. In our tests on 14 cases in metals, twice the area moved the lowest segregation energy by 0.04 eV on average (6% of the mean size, and at most 0.20 eV), and the change in the work of separation by 0.05 eV on average (5% of the mean size, and at most 0.39 eV). Harder searches on other potentials found a form over 0.05 eV lower, in the bulk or at the boundary, in none of 40 random cases, and on the faces in 1 of 40. This sort passed its lab check, of the sign of a guest's effect on cohesion in metals. Most of those measurements are loose, and the size of the change is unchecked."], "members": [{"member": "Cu", "r²SCAN": 0.0, "PBEsol": -0.04, "RPBE": -0.05}, {"member": "Rh", "note": "In r²SCAN, on the faces, the cell without the guest is magnetic, which may be an artefact.", "r²SCAN": -0.2, "PBEsol": 0.08, "RPBE": 0.04}, {"member": "Ir", "r²SCAN": -0.7, "RPBE": -0.46}], "agreement": {"margin": 0.05, "RPBE against r²SCAN": {"on_each_member's_sign": {"agree": 1, "disagree": 0, "too_close_to_tell": 2}, "on_each_pair's_order": {"agree": 2, "disagree": 1}, "mean_difference": 0.143, "mean_absolute_difference_as_percent_of_the_mean_size": 58.9, "mean_absolute_difference_in_changes_between_members_as_percent_of_their_mean_size": 41.4}, "PBEsol against r²SCAN": {"on_each_member's_sign": {"agree": 0, "disagree": 1, "too_close_to_tell": 1}, "on_each_pair's_order": {"agree": 0, "disagree": 1}, "mean_difference": 0.12, "mean_absolute_difference_as_percent_of_the_mean_size": 160.0, "mean_absolute_difference_in_changes_between_members_as_percent_of_their_mean_size": 160.0}}}]}